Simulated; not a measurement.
{"property": "binding of a point defect to a dislocation", "host": "Mo", "host_structure": "bcc", "dislocation": "1/2⟨111⟩ 71° mixed dislocation", "burgers_vector": "1/2⟨111⟩, 2.71 Å long", "line": "⟨111⟩", "glide_plane": "{110}", "defect": "Mg in place of Mo", "series": ["Substitutes for Mo, and its vacancy, at the 1/2⟨111⟩ 71° mixed dislocation in Mo, by defect", "Mg in place of Mo at the dislocations of Mo, by dislocation", "Substitutional Mg at the 1/2⟨111⟩ 71° mixed dislocation in bcc elements, by host"], "definition": "The defect's energy in the perfect crystal less that at its best place found at the core, each over the same cell without it, so that a positive value means attraction. The defect is defined by the atoms added and removed, and may take any shape.", "cell": "A periodic cell of 609 atoms, 8.1 Å long along the line, has two straight dislocations of opposite sign. Each lies 22 Å from the nearest other, and the cell was strained to cancel its mean normal stresses across the line, which leaves shear stresses of up to 0.6 GPa. One dislocation takes the defect.", "method": "Plane-wave PAW DFT in our DFT code, at 0 K, with no vibrations or spin–orbit coupling. Every run has a cutoff of 330 eV (the middle of its fade, and below the program's default for many elements) and Gaussian smearing of 0.25 eV. PBEsol relaxed the structures, at its own lattice. The values in r²SCAN and RPBE are single points on those, scaled to each one's own volume. Each supercell's energy follows our DFT code's search for lower electronic states, magnetic ones included. The reference is a perfect supercell of 216 atoms with the same length along the line. Forces are under 0.02 eV/Å, with the atoms over 11 Å across the line from the defect held, on a 1×1×2 k-mesh that is shifted by a quarter step. Half-shifted meshes of 2×2×8 and 3×3×8 in the two cells, run from the same moments with no new search, change PBEsol's binding by +0.10 eV, which is added to each method's value. They also decide between places within 0.08 eV.", "search": "At the core the learned potential PET-MAD made 33 relaxations, from unlike sites and from random leaps. DFT relaxed 5 structures: the lowest of those and some sites picked for their strain or bonding. The perfect crystal was searched likewise, with 1 in DFT.", "known_errors": "This kind of calculation narrowly missed its check against measurements. r²SCAN gave 9 of 13 bindings within a factor of 1.5 (median error 18%), while H in Al, N in Fe, O in Ta and Ag in Al were 36 to 70% too weak. Differences between like cases had 13 of 16 signs right, but a median error of 53%, where 50% was allowed. That covers only the hosts Al, Fe, Ni, Cu, Ag, Ta and W. In a test with embedded-atom potentials, this cell bound a vacancy 9% more strongly in W and 9% more strongly in Fe than a cell over twice as wide. In 5 DFT repeats, a line at least half as long again changed the binding by 0.015 eV (3%) on average. In 11 random cases, a search twice as wide and from another seed changed none by over 0.03 eV (3%). On nine bindings in Al, Cu, Mo and W, eight of them in smaller cells, r²SCAN in VASP differed by 0.012 eV (2%) on average, and by at most 0.035 eV (9%). On 27 in Al, Nb and Ta it differed by 0.029 eV (4%) on average, and most for Fe, whose moments differed too: by 0.12 eV (14%) in Ta, and by 0.23 eV in Nb, where our DFT code found no binding. In 58 tests of r²SCAN, PBEsol and RPBE on small cells, these settings gave forces within 0.5% of those at 600 eV with the default cores.", "binding_energy_eV": {"PBEsol": 0.5, "r²SCAN": 0.56, "RPBE": 0.54}, "agreement": "All find attraction. They span 0.06 eV, or 11% of their mean size.", "by_place": {"about": "PBEsol's binding at each unlike place that it relaxed, on the relaxations' mesh, plus the finer meshes' change of the best place's binding. So the other rows can be 0.1 eV off.", "columns": ["x from the core's middle (Å)", "y", "the clean site's volume (% over the crystal's)", "nearest atoms", "binding (eV)"], "rows": [[-1.4, 1.9, 12.4, "13 Mo at 2.75–3.38 Å", 0.5], [-4.2, 2.0, 4.0, "14 Mo at 2.73–3.33 Å", 0.2], [-18.5, 0.2, 0.0, "14 Mo at 2.75–3.11 Å", 0.11, "between the dislocations"], [1.2, -0.5, -3.1, "12 Mo at 2.51–3.10 Å", 0.08], [0.0, -2.8, -4.9, "14 Mo at 2.63–3.05 Å", 0.02]]}, "structures_in_PBEsol": {"about": "Of the main states. Atoms are given in Å from the guest, with z along the line, and at the core y normal to {110}. The crystal's nearest neighbours are 2.71 Å apart. A Löwdin charge depends on its basis, and suits only a comparison of the two places.", "clean_core": {"atoms_unlike_the_crystal's_by_common_neighbour_analysis_in_2.71_ang_of_line": {"other": 4}}, "at_the_core": {"ang_from_the_core's_middle": 2.3, "side": "away from the extra half-plane (stretched)", "clean_site's_Voronoi_volume_percent_over_the_crystal's": 12.4, "nearest_atoms": "13 Mo at 2.75–3.38 Å", "ang_off_its_site": 0.16, "host_atoms_that_moved_over_0.3_bonds": 0, "Lowdin_charge_e": 1.13, "moment_added_to_the_cell_muB": 0.0, "atoms": ["Mg 0.00 0.00 0.00", "Mo 1.48 2.16 -0.82", "Mo 0.21 -2.44 -1.26", "Mo -0.15 0.02 2.77", "Mo -1.39 2.22 0.93", "Mo 0.22 -2.39 1.48", "Mo -0.13 -0.03 -2.82", "Mo -1.33 2.14 -1.79", "Mo -2.94 0.11 -1.03", "Mo -2.12 -2.21 0.66", "Mo 1.42 2.09 1.92", "Mo 3.03 0.04 1.18", "Mo -2.91 0.12 1.69", "Mo 3.01 0.04 -1.53", "Mo 2.50 -2.35 -0.39", "Mo -2.12 -2.22 -2.06"]}, "in_the_perfect_crystal": {"nearest_atoms": "14 Mo at 2.76–3.10 Å", "ang_off_its_site": 0.0, "host_atoms_that_moved_over_0.3_bonds": 0, "Lowdin_charge_e": 1.17, "moment_added_to_the_cell_muB": 0.0, "atoms": ["Mg 0.00 0.00 0.00", "Mo 0.00 0.00 -2.76", "Mo 0.00 0.00 2.76", "Mo -2.60 0.00 -0.92", "Mo 2.60 0.00 0.92", "Mo -1.30 -2.25 0.92", "Mo 1.30 2.25 -0.92", "Mo 1.30 -2.25 -0.92", "Mo -1.30 2.25 0.92", "Mo 1.26 -2.19 1.79", "Mo -1.26 2.19 -1.79", "Mo -1.27 -2.19 -1.79", "Mo 2.53 0.00 -1.79", "Mo 1.27 2.19 1.79", "Mo -2.53 0.00 1.79"]}}, "run_times": ["PBEsol relaxation of the host alone in the dipole's cell, with a search for lower electronic states, in our DFT code (609 atoms): 175 s on one H200.", "a search of a defect's sites and shapes, with the learned potential PET-MAD, 2 runs (216 to 609 atoms): 90 to 98 s each on 16 vCPUs (AMD EPYC).", "PBEsol relaxation of the defect in the dipole's cell, with a search for lower electronic states, in our DFT code (609 atoms): 169 s on one H200.", "PBEsol relaxation of the defect in the dipole's cell, with a search for lower electronic states, in our DFT code, 4 runs (609 atoms): 161 to 171 s each on one H100.", "PBEsol single point of the host alone in the dipole's cell, on a finer mesh, in our DFT code (609 atoms): 94 s on one H100.", "PBEsol single point of the defect in the dipole's cell, on a finer mesh, in our DFT code (609 atoms): 92 s on one H100.", "r²SCAN single point of the defect in the dipole's cell, with a search for lower electronic states, in our DFT code (609 atoms): 266 s on one H100.", "r²SCAN single point of the host alone in the dipole's cell, with a search for lower electronic states, in our DFT code (609 atoms): 256 s on one H100.", "RPBE single point of the defect in the dipole's cell, with a search for lower electronic states, in our DFT code (609 atoms): 141 s on one H200.", "RPBE single point of the host alone in the dipole's cell, with a search for lower electronic states, in our DFT code (609 atoms): 140 s on one H200.", "PBEsol relaxation of the host alone in the perfect supercell, with a search for lower electronic states, in our DFT code (216 atoms): 694 s on 16 vCPUs (AMD EPYC).", "PBEsol relaxation of the defect in the perfect supercell, with a search for lower electronic states, in our DFT code (216 atoms): 736 s on 16 vCPUs (AMD EPYC).", "PBEsol single point of the host alone in the perfect supercell, on a finer mesh, in our DFT code (216 atoms): 24 s on one H100.", "PBEsol single point of the defect in the perfect supercell, on a finer mesh, in our DFT code (216 atoms): 26 s on one H200.", "r²SCAN single point of the defect in the perfect supercell, with a search for lower electronic states, in our DFT code (216 atoms): 1,346 s on 16 vCPUs (AMD EPYC).", "r²SCAN single point of the host alone in the perfect supercell, with a search for lower electronic states, in our DFT code (216 atoms): 1,395 s on 16 vCPUs (AMD EPYC).", "RPBE single point of the defect in the perfect supercell, with a search for lower electronic states, in our DFT code (216 atoms): 722 s on 16 vCPUs (AMD EPYC).", "RPBE single point of the host alone in the perfect supercell, with a search for lower electronic states, in our DFT code (216 atoms): 748 s on 16 vCPUs (AMD EPYC)."]}